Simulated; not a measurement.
{"series": "Guests between the atoms in B4C (Cm)", "what_changes": "the guest", "about": "These values are gathered from the members' own records, and the series may have further members that aren't given here. A pair of members is compared in the methods that have both. The methods disagree on it if two put it in opposite orders, each by more than any stated margin, and it's otherwise too close to tell if one is within that margin. Signs are counted likewise. A percentage is null where the mean size is within the margin. Agreement between methods doesn't show that they're right.", "quantities": [{"quantity": "the donor level, at which it stops being positive, in eV below the conduction-band bottom", "methods_and_checks": ["Each member is one guest atom in a supercell at one k-point, corrected for the cell's size, and usually by a larger cell in r²SCAN, which in narrow gaps has four. With VASP its structures were searched for in PBEsol and relaxed in r²SCAN, with rVV10 where that is named. The hybrids HSE06 and DD-RSH-CAM, in our DFT code, start mainly from those and from each other's, and r²SCAN's levels are set against HSE06's band edges, so the three aren't independent. Spin–orbit coupling is left out. Where an element has several sites, members may be on different ones. A value that isn't settled is left out, and the members' own records have further doubts. On 104 measured levels r²SCAN was 14% of the gap off on average, which passed our mark. It missed on 3d metals on a site and in Ge. On 105 measured levels HSE06 was 13% of the gap off on average, which passed our mark. It missed on 3d metals on a site, on interstitials and in Ge. On 98 measured levels DD-RSH-CAM was 16% of the gap off on average, which passed our mark. It missed on 3d metals on a site, on interstitials, in Ge, on single acceptors, on interstitial hydrogen and on 3d metals. The tests of the method as it's run here weren't blind: the calculation, and our rules for which values count, were refined after results on those cases had been seen, though nothing was fitted to them. In earlier blind tests against measurement, all three passed our mark on hydrogen and missed it on single donors, and r²SCAN passed it on 3d metals and missed it on single acceptors. A level in the gap is never negative, so the tally of signs says nothing here."], "members": [{"member": "H", "note": "It is (+1/−1) in each method.", "r²SCAN": 1.46, "HSE06": 1.56, "DD-RSH-CAM": 1.68}, {"member": "Li", "note": "None is counted, though there may be one, in each method."}, {"member": "N", "note": "None was found in each method."}, {"member": "O", "note": "None was found in each method."}, {"member": "F", "note": "It is (+1/−1) in each method.", "r²SCAN": 0.83, "HSE06": 0.92, "DD-RSH-CAM": 1.04}, {"member": "Na", "note": "None is counted, though there may be one, in each method."}, {"member": "Al", "note": "It is (+1/−1) in each method. It was also given starting structures that our other runs suggested, which other members may have lacked.", "r²SCAN": 2.03, "HSE06": 2.13, "DD-RSH-CAM": 2.24}, {"member": "Si", "note": "It is (+4/0) in each method. It was also given starting structures that our other runs suggested, which other members may have lacked. At a charge of −1 and −2 it has taken one C's site in r²SCAN, so the atom without a site is the host's.", "r²SCAN": 3.04, "HSE06": 3.13, "DD-RSH-CAM": 3.23}, {"member": "P", "note": "It was also given starting structures that our other runs suggested, which other members may have lacked. At a charge of +2, +1, 0 and −1 it has taken one C's site in r²SCAN, so the atom without a site is the host's.", "r²SCAN": 2.57, "HSE06": 2.67, "DD-RSH-CAM": 2.8}, {"member": "Ar", "note": "It is (+2/0) in each method. At a charge of +2, 0 and −2 it has taken one B's site in r²SCAN, so the atom without a site is the host's. Its charges are probably the host's.", "r²SCAN": 2.2, "HSE06": 2.32, "DD-RSH-CAM": 2.43}, {"member": "K", "note": "It isn't settled in HSE06 and DD-RSH-CAM.", "r²SCAN": 1.2}, {"member": "Ti", "r²SCAN": 1.71, "HSE06": 1.87, "DD-RSH-CAM": 1.96}, {"member": "Cr", "note": "It is (+1/−1) in DD-RSH-CAM.", "r²SCAN": 2.11, "HSE06": 1.85, "DD-RSH-CAM": 1.28}, {"member": "Mn", "r²SCAN": 1.98, "DD-RSH-CAM": 1.44}, {"member": "Fe", "r²SCAN": 1.97, "HSE06": 1.81, "DD-RSH-CAM": 1.37}, {"member": "Co", "r²SCAN": 2.22, "HSE06": 2.1, "DD-RSH-CAM": 1.54}, {"member": "Ni", "r²SCAN": 2.71, "HSE06": 2.59, "DD-RSH-CAM": 1.92}, {"member": "Cu", "note": "It is (+1/−1) in each method.", "r²SCAN": 0.75, "HSE06": 0.83, "DD-RSH-CAM": 0.95}, {"member": "Zn", "note": "It is (+2/0) in each method. It was also given starting structures that our other runs suggested, which other members may have lacked. At a charge of −2 it has taken one B's site in r²SCAN, so the atom without a site is the host's.", "r²SCAN": 1.47, "HSE06": 1.55, "DD-RSH-CAM": 1.67}, {"member": "As", "note": "It is (+1/−1) in each method. It was also given starting structures that our other runs suggested, which other members may have lacked. At a charge of +2 and +1 it has taken one C's site in r²SCAN, so the atom without a site is the host's. At a charge of −1 and −3 it has taken one B's site in r²SCAN, so the atom without a site is the host's.", "r²SCAN": 1.62, "HSE06": 1.75, "DD-RSH-CAM": 1.85}, {"member": "Mo", "note": "It was also given starting structures that our other runs suggested, which other members may have lacked.", "r²SCAN": 2.24, "HSE06": 2.37, "DD-RSH-CAM": 2.48}, {"member": "Pd", "note": "It was also given starting structures that our other runs suggested, which other members may have lacked. At a charge of −4 it has taken one B's site in r²SCAN, so the atom without a site is the host's.", "r²SCAN": 2.95, "HSE06": 3.13, "DD-RSH-CAM": 3.23}, {"member": "Ag", "note": "It is (+1/−1) in each method. At a charge of −2 and −3 it has taken one B's site in r²SCAN, so the atom without a site is the host's.", "r²SCAN": 1.07, "HSE06": 1.14, "DD-RSH-CAM": 1.26}, {"member": "Ta", "note": "It was also given starting structures that our other runs suggested, which other members may have lacked.", "r²SCAN": 1.72, "HSE06": 1.8, "DD-RSH-CAM": 1.91}, {"member": "W", "note": "It was also given starting structures that our other runs suggested, which other members may have lacked.", "r²SCAN": 2.12, "HSE06": 2.23, "DD-RSH-CAM": 2.35}, {"member": "Pt", "note": "It was also given starting structures that our other runs suggested, which other members may have lacked. At a charge of −2 and −3 it has taken one B's site in r²SCAN, so the atom without a site is the host's.", "r²SCAN": 2.76, "HSE06": 2.93, "DD-RSH-CAM": 3.03}]}, {"quantity": "the acceptor level, at which it turns negative, in eV above the valence-band top", "methods_and_checks": ["Each member is one guest atom in a supercell at one k-point, corrected for the cell's size, and usually by a larger cell in r²SCAN, which in narrow gaps has four. With VASP its structures were searched for in PBEsol and relaxed in r²SCAN, with rVV10 where that is named. The hybrids HSE06 and DD-RSH-CAM, in our DFT code, start mainly from those and from each other's, and r²SCAN's levels are set against HSE06's band edges, so the three aren't independent. Spin–orbit coupling is left out. Where an element has several sites, members may be on different ones. A value that isn't settled is left out, and the members' own records have further doubts. On 104 measured levels r²SCAN was 14% of the gap off on average, which passed our mark. It missed on 3d metals on a site and in Ge. On 105 measured levels HSE06 was 13% of the gap off on average, which passed our mark. It missed on 3d metals on a site, on interstitials and in Ge. On 98 measured levels DD-RSH-CAM was 16% of the gap off on average, which passed our mark. It missed on 3d metals on a site, on interstitials, in Ge, on single acceptors, on interstitial hydrogen and on 3d metals. The tests of the method as it's run here weren't blind: the calculation, and our rules for which values count, were refined after results on those cases had been seen, though nothing was fitted to them. In earlier blind tests against measurement, all three passed our mark on hydrogen and missed it on single donors, and r²SCAN passed it on 3d metals and missed it on single acceptors. A level in the gap is never negative, so the tally of signs says nothing here."], "members": [{"member": "H", "note": "It is (+1/−1) in each method.", "r²SCAN": 2.34, "HSE06": 2.25, "DD-RSH-CAM": 2.33}, {"member": "Li", "note": "None is counted, though there may be one, in each method."}, {"member": "N", "r²SCAN": 1.32, "HSE06": 1.15, "DD-RSH-CAM": 1.3}, {"member": "O", "note": "It is (0/−2) in DD-RSH-CAM. None was found in r²SCAN and HSE06.", "DD-RSH-CAM": 4.0}, {"member": "F", "note": "It is (+1/−1) in each method.", "r²SCAN": 2.96, "HSE06": 2.89, "DD-RSH-CAM": 2.98}, {"member": "Na", "note": "None is counted, though there may be one, in each method."}, {"member": "Al", "note": "It is (+1/−1) in each method. It was also given starting structures that our other runs suggested, which other members may have lacked.", "r²SCAN": 1.76, "HSE06": 1.68, "DD-RSH-CAM": 1.78}, {"member": "Si", "note": "It was also given starting structures that our other runs suggested, which other members may have lacked. At a charge of −1 and −2 it has taken one C's site in r²SCAN, so the atom without a site is the host's.", "r²SCAN": 2.66, "HSE06": 2.63, "DD-RSH-CAM": 2.72}, {"member": "P", "note": "It was also given starting structures that our other runs suggested, which other members may have lacked. At a charge of +2, +1, 0 and −1 it has taken one C's site in r²SCAN, so the atom without a site is the host's.", "r²SCAN": 2.65, "HSE06": 2.53, "DD-RSH-CAM": 2.63}, {"member": "Ar", "note": "It is (0/−2) in each method. At a charge of +2, 0 and −2 it has taken one B's site in r²SCAN, so the atom without a site is the host's. Its charges are probably the host's.", "r²SCAN": 3.04, "HSE06": 2.97, "DD-RSH-CAM": 3.07}, {"member": "K", "note": "None is counted, though there may be one, in r²SCAN. It isn't settled in HSE06 and DD-RSH-CAM."}, {"member": "Ti", "r²SCAN": 2.59, "HSE06": 2.53, "DD-RSH-CAM": 2.64}, {"member": "Cr", "note": "It is (+1/−1) in DD-RSH-CAM.", "r²SCAN": 2.92, "HSE06": 2.92, "DD-RSH-CAM": 2.73}, {"member": "Mn", "r²SCAN": 2.76, "HSE06": 2.88, "DD-RSH-CAM": 3.21}, {"member": "Fe", "r²SCAN": 2.82, "HSE06": 3.02, "DD-RSH-CAM": 3.53}, {"member": "Co", "r²SCAN": 2.45, "HSE06": 2.71, "DD-RSH-CAM": 3.53}, {"member": "Ni", "note": "It is (0/−2) in r²SCAN and HSE06. It is (0/−3) in DD-RSH-CAM.", "r²SCAN": 3.73, "HSE06": 3.68, "DD-RSH-CAM": 3.7}, {"member": "Cu", "note": "It is (+1/−1) in each method.", "r²SCAN": 3.05, "HSE06": 2.98, "DD-RSH-CAM": 3.06}, {"member": "Zn", "note": "It is (0/−2) in each method. It was also given starting structures that our other runs suggested, which other members may have lacked. At a charge of −2 it has taken one B's site in r²SCAN, so the atom without a site is the host's.", "r²SCAN": 2.68, "HSE06": 2.61, "DD-RSH-CAM": 2.73}, {"member": "As", "note": "It is (+1/−1) in each method. It was also given starting structures that our other runs suggested, which other members may have lacked. At a charge of +2 and +1 it has taken one C's site in r²SCAN, so the atom without a site is the host's. At a charge of −1 and −3 it has taken one B's site in r²SCAN, so the atom without a site is the host's.", "r²SCAN": 2.17, "HSE06": 2.06, "DD-RSH-CAM": 2.16}, {"member": "Mo", "note": "It was also given starting structures that our other runs suggested, which other members may have lacked.", "r²SCAN": 2.74, "HSE06": 2.67, "DD-RSH-CAM": 2.77}, {"member": "Pd", "note": "It is (0/−2) in each method. It was also given starting structures that our other runs suggested, which other members may have lacked. At a charge of −4 it has taken one B's site in r²SCAN, so the atom without a site is the host's.", "r²SCAN": 3.36, "HSE06": 3.33, "DD-RSH-CAM": 3.43}, {"member": "Ag", "note": "It is (+1/−1) in each method. At a charge of −2 and −3 it has taken one B's site in r²SCAN, so the atom without a site is the host's.", "r²SCAN": 2.73, "HSE06": 2.67, "DD-RSH-CAM": 2.76}, {"member": "Ta", "note": "It was also given starting structures that our other runs suggested, which other members may have lacked.", "r²SCAN": 2.28, "HSE06": 2.15, "DD-RSH-CAM": 2.25}, {"member": "W", "note": "It was also given starting structures that our other runs suggested, which other members may have lacked.", "r²SCAN": 2.72, "HSE06": 2.64, "DD-RSH-CAM": 2.75}, {"member": "Pt", "note": "It is (0/−2) in each method. It was also given starting structures that our other runs suggested, which other members may have lacked. At a charge of −2 and −3 it has taken one B's site in r²SCAN, so the atom without a site is the host's.", "r²SCAN": 2.77, "HSE06": 2.73, "DD-RSH-CAM": 2.9}], "agreement": {"margin": 0.05, "all methods": {"on_each_member's_sign": {"agree": 22, "disagree": 0}, "on_each_pair's_order": {"agree": 177, "disagree": 24, "too_close_to_tell": 30}}, "r²SCAN against DD-RSH-CAM": {"on_each_member's_sign": {"agree": 22, "disagree": 0}, "on_each_pair's_order": {"agree": 178, "disagree": 24, "too_close_to_tell": 29}, "mean_difference": -0.112, "mean_absolute_difference_as_percent_of_the_mean_size": 5.1, "mean_absolute_difference_in_changes_between_members_as_percent_of_their_mean_size": 36.6}, "HSE06 against DD-RSH-CAM": {"on_each_member's_sign": {"agree": 22, "disagree": 0}, "on_each_pair's_order": {"agree": 194, "disagree": 10, "too_close_to_tell": 27}, "mean_difference": -0.149, "mean_absolute_difference_as_percent_of_the_mean_size": 6.0, "mean_absolute_difference_in_changes_between_members_as_percent_of_their_mean_size": 25.4}}}, {"quantity": "formation energy from the elements at 0 K, with the Fermi level in mid-gap, in eV", "methods_and_checks": ["The guest comes from its element at 0 K, and any atom that it replaces returns to its own, so no compound limits their chemical potentials. The Fermi level is in the middle of HSE06's gap, and each method has its own lowest charge there. The elements have r²SCAN's structures and magnetic orders in each method, but for weak moments and moves worth under 0.05 eV, and any change that r²SCAN found in a larger supercell is added in each. Unless it's noted otherwise, the r²SCAN and rev-vdW-DF2 values are VASP's, shifted by our DFT code's difference from it on single points in r²SCAN. The HSE06 value comes from the same code and supercells as its levels, with no dispersion forces. The rev-vdW-DF2 value comes from single points in VASP on r²SCAN's structures and spins, at each charge within 0.5 eV of the lowest in r²SCAN. HSE06's and rev-vdW-DF2's formation energies haven't been checked against measurements."], "members": [{"member": "H", "r²SCAN": 1.72, "HSE06": 1.76, "rev-vdW-DF2": 1.8}, {"member": "Li", "r²SCAN": 0.73, "HSE06": 0.76, "rev-vdW-DF2": 0.81}, {"member": "N", "r²SCAN": 1.19, "HSE06": 1.1, "rev-vdW-DF2": 0.91}, {"member": "O", "r²SCAN": -1.75, "HSE06": -1.78}, {"member": "F", "r²SCAN": 0.27, "HSE06": 0.38, "rev-vdW-DF2": 0.47}, {"member": "Na", "r²SCAN": 4.63, "HSE06": 4.81, "rev-vdW-DF2": 4.74}, {"member": "Al", "note": "It was also given starting structures that our other runs suggested, which other members may have lacked.", "r²SCAN": 5.38, "HSE06": 5.3, "rev-vdW-DF2": 5.01}, {"member": "Si", "note": "It was also given starting structures that our other runs suggested, which other members may have lacked. At a charge of −1 and −2 it has taken one C's site in r²SCAN, so the atom without a site is the host's.", "r²SCAN": 5.64, "HSE06": 5.56, "rev-vdW-DF2": 5.33}, {"member": "P", "note": "It was also given starting structures that our other runs suggested, which other members may have lacked. At a charge of +2, +1, 0 and −1 it has taken one C's site in r²SCAN, so the atom without a site is the host's.", "r²SCAN": 5.89, "HSE06": 5.78, "rev-vdW-DF2": 5.88}, {"member": "Cl", "r²SCAN": 7.26, "HSE06": 7.2, "rev-vdW-DF2": 6.9}, {"member": "Ar", "note": "At a charge of +2, 0 and −2 it has taken one B's site in r²SCAN, so the atom without a site is the host's. Its charges are probably the host's.", "r²SCAN": 11.77, "HSE06": 11.65, "rev-vdW-DF2": 10.84}, {"member": "K", "r²SCAN": 10.21, "rev-vdW-DF2": 9.58}, {"member": "Ti", "note": "The charge in mid-gap is +1 in r²SCAN, +1 in HSE06, 0 in rev-vdW-DF2. HSE06's value rests on elemental Ti, and a hybrid is poorly suited to a metal with partly filled d bands.", "r²SCAN": 4.71, "HSE06": 4.59, "rev-vdW-DF2": 4.51}, {"member": "Cr", "note": "The charge in mid-gap is 0 in r²SCAN, +1 in HSE06, 0 in rev-vdW-DF2. HSE06's value rests on elemental Cr, and a hybrid is poorly suited to a magnetic metal.", "r²SCAN": 4.83, "HSE06": 4.98, "rev-vdW-DF2": 4.33}, {"member": "Mn", "note": "The charge in mid-gap is 0 in r²SCAN, +1 in HSE06, 0 in rev-vdW-DF2. HSE06's value rests on elemental Mn, and a hybrid is poorly suited to a magnetic metal.", "r²SCAN": 4.06, "HSE06": 4.14, "rev-vdW-DF2": 3.83}, {"member": "Fe", "note": "The charge in mid-gap is 0 in r²SCAN, +1 in HSE06, 0 in rev-vdW-DF2. HSE06's value rests on elemental Fe, and a hybrid is poorly suited to a magnetic metal.", "r²SCAN": 3.81, "HSE06": 3.71, "rev-vdW-DF2": 3.54}, {"member": "Co", "note": "HSE06's value rests on elemental Co, and a hybrid is poorly suited to a magnetic metal.", "r²SCAN": 3.28, "HSE06": 3.05, "rev-vdW-DF2": 3.1}, {"member": "Ni", "note": "HSE06's value rests on elemental Ni, and a hybrid is poorly suited to a magnetic metal.", "r²SCAN": 2.66, "HSE06": 2.48, "rev-vdW-DF2": 2.55}, {"member": "Cu", "r²SCAN": 3.64, "HSE06": 3.6, "rev-vdW-DF2": 3.7}, {"member": "Zn", "note": "It was also given starting structures that our other runs suggested, which other members may have lacked. At a charge of −2 it has taken one B's site in r²SCAN, so the atom without a site is the host's.", "r²SCAN": 5.42, "HSE06": 5.57, "rev-vdW-DF2": 5.62}, {"member": "As", "note": "It was also given starting structures that our other runs suggested, which other members may have lacked. At a charge of +2 and +1 it has taken one C's site in r²SCAN, so the atom without a site is the host's. At a charge of −1 and −3 it has taken one B's site in r²SCAN, so the atom without a site is the host's.", "r²SCAN": 7.97, "HSE06": 7.92, "rev-vdW-DF2": 7.8}, {"member": "Mo", "note": "HSE06's value rests on elemental Mo, and a hybrid is poorly suited to a metal with partly filled d bands. It was also given starting structures that our other runs suggested, which other members may have lacked.", "r²SCAN": 7.05, "HSE06": 6.79, "rev-vdW-DF2": 6.64}, {"member": "Pd", "note": "HSE06's value rests on elemental Pd, and a hybrid is poorly suited to a metal with partly filled d bands. It was also given starting structures that our other runs suggested, which other members may have lacked. At a charge of −4 it has taken one B's site in r²SCAN, so the atom without a site is the host's.", "r²SCAN": 5.72, "HSE06": 5.29, "rev-vdW-DF2": 5.41}, {"member": "Ag", "note": "At a charge of −2 and −3 it has taken one B's site in r²SCAN, so the atom without a site is the host's.", "r²SCAN": 7.67, "HSE06": 7.63, "rev-vdW-DF2": 7.43}, {"member": "Ta", "note": "HSE06's value rests on elemental Ta, and a hybrid is poorly suited to a metal with partly filled d bands. It was also given starting structures that our other runs suggested, which other members may have lacked.", "r²SCAN": 7.41, "HSE06": 7.39, "rev-vdW-DF2": 7.1}, {"member": "W", "note": "HSE06's value rests on elemental W, and a hybrid is poorly suited to a metal with partly filled d bands. It was also given starting structures that our other runs suggested, which other members may have lacked.", "r²SCAN": 7.95, "HSE06": 7.87, "rev-vdW-DF2": 7.61}, {"member": "Pt", "note": "HSE06's value rests on elemental Pt, and a hybrid is poorly suited to a metal with partly filled d bands. It was also given starting structures that our other runs suggested, which other members may have lacked. At a charge of −2 and −3 it has taken one B's site in r²SCAN, so the atom without a site is the host's.", "r²SCAN": 6.79, "HSE06": 6.4, "rev-vdW-DF2": 6.48}, {"member": "Au", "note": "At a charge of −2 and −3 it has taken one B's site in r²SCAN, so the atom without a site is the host's.", "r²SCAN": 8.69, "rev-vdW-DF2": 8.4}]}, {"quantity": "its charge with the Fermi level in mid-gap", "methods_and_checks": ["Each member is one guest atom in a supercell at one k-point, corrected for the cell's size, and usually by a larger cell in r²SCAN, which in narrow gaps has four. With VASP its structures were searched for in PBEsol and relaxed in r²SCAN, with rVV10 where that is named. The hybrids HSE06 and DD-RSH-CAM, in our DFT code, start mainly from those and from each other's, and r²SCAN's levels are set against HSE06's band edges, so the three aren't independent. Spin–orbit coupling is left out. Where an element has several sites, members may be on different ones. A value that isn't settled is left out, and the members' own records have further doubts. On 104 measured levels r²SCAN was 14% of the gap off on average, which passed our mark. It missed on 3d metals on a site and in Ge. On 105 measured levels HSE06 was 13% of the gap off on average, which passed our mark. It missed on 3d metals on a site, on interstitials and in Ge. On 98 measured levels DD-RSH-CAM was 16% of the gap off on average, which passed our mark. It missed on 3d metals on a site, on interstitials, in Ge, on single acceptors, on interstitial hydrogen and on 3d metals. The tests of the method as it's run here weren't blind: the calculation, and our rules for which values count, were refined after results on those cases had been seen, though nothing was fitted to them. In earlier blind tests against measurement, all three passed our mark on hydrogen and missed it on single donors, and r²SCAN passed it on 3d metals and missed it on single acceptors. In the tallies, a charge of 0 or two equal charges count as too close to tell."], "members": [{"member": "H", "r²SCAN": 1.0, "HSE06": 1.0, "DD-RSH-CAM": 1.0}, {"member": "Li", "r²SCAN": 1.0, "HSE06": 1.0, "DD-RSH-CAM": 1.0}, {"member": "N", "r²SCAN": -1.0, "HSE06": -1.0, "DD-RSH-CAM": -1.0}, {"member": "O", "r²SCAN": 0.0, "HSE06": 0.0, "DD-RSH-CAM": 0.0}, {"member": "F", "r²SCAN": 1.0, "HSE06": 1.0, "DD-RSH-CAM": 1.0}, {"member": "Na", "r²SCAN": 1.0, "HSE06": 1.0, "DD-RSH-CAM": 1.0}, {"member": "Al", "note": "It was also given starting structures that our other runs suggested, which other members may have lacked.", "r²SCAN": -1.0, "HSE06": -1.0, "DD-RSH-CAM": -1.0}, {"member": "Si", "note": "It was also given starting structures that our other runs suggested, which other members may have lacked. At a charge of −1 and −2 it has taken one C's site in r²SCAN, so the atom without a site is the host's.", "r²SCAN": 0.0, "HSE06": 0.0, "DD-RSH-CAM": 0.0}, {"member": "P", "note": "It was also given starting structures that our other runs suggested, which other members may have lacked. At a charge of +2, +1, 0 and −1 it has taken one C's site in r²SCAN, so the atom without a site is the host's.", "r²SCAN": 0.0, "HSE06": 0.0, "DD-RSH-CAM": 0.0}, {"member": "Cl", "r²SCAN": 1.0, "HSE06": 1.0, "DD-RSH-CAM": 1.0}, {"member": "Ar", "note": "At a charge of +2, 0 and −2 it has taken one B's site in r²SCAN, so the atom without a site is the host's. Its charges are probably the host's.", "r²SCAN": 0.0, "HSE06": 0.0, "DD-RSH-CAM": 0.0}, {"member": "K", "r²SCAN": 1.0}, {"member": "Ti", "r²SCAN": 1.0, "HSE06": 1.0, "DD-RSH-CAM": 1.0}, {"member": "Cr", "r²SCAN": 0.0, "HSE06": 1.0, "DD-RSH-CAM": 1.0}, {"member": "Mn", "r²SCAN": 0.0, "HSE06": 1.0, "DD-RSH-CAM": 1.0}, {"member": "Fe", "r²SCAN": 0.0, "HSE06": 1.0, "DD-RSH-CAM": 1.0}, {"member": "Co", "r²SCAN": 0.0, "HSE06": 0.0, "DD-RSH-CAM": 1.0}, {"member": "Ni", "r²SCAN": 0.0, "HSE06": 0.0, "DD-RSH-CAM": 1.0}, {"member": "Cu", "r²SCAN": 1.0, "HSE06": 1.0, "DD-RSH-CAM": 1.0}, {"member": "Zn", "note": "It was also given starting structures that our other runs suggested, which other members may have lacked. At a charge of −2 it has taken one B's site in r²SCAN, so the atom without a site is the host's.", "r²SCAN": 2.0, "HSE06": 2.0, "DD-RSH-CAM": 2.0}, {"member": "As", "note": "It was also given starting structures that our other runs suggested, which other members may have lacked. At a charge of +2 and +1 it has taken one C's site in r²SCAN, so the atom without a site is the host's. At a charge of −1 and −3 it has taken one B's site in r²SCAN, so the atom without a site is the host's.", "r²SCAN": 1.0, "HSE06": 1.0, "DD-RSH-CAM": 1.0}, {"member": "Mo", "note": "It was also given starting structures that our other runs suggested, which other members may have lacked.", "r²SCAN": 0.0, "HSE06": 0.0, "DD-RSH-CAM": 0.0}, {"member": "Pd", "note": "It was also given starting structures that our other runs suggested, which other members may have lacked. At a charge of −4 it has taken one B's site in r²SCAN, so the atom without a site is the host's.", "r²SCAN": 0.0, "HSE06": 0.0, "DD-RSH-CAM": 0.0}, {"member": "Ag", "note": "At a charge of −2 and −3 it has taken one B's site in r²SCAN, so the atom without a site is the host's.", "r²SCAN": 1.0, "HSE06": 1.0, "DD-RSH-CAM": 1.0}, {"member": "Ta", "note": "It was also given starting structures that our other runs suggested, which other members may have lacked.", "r²SCAN": 1.0, "HSE06": 1.0, "DD-RSH-CAM": 1.0}, {"member": "W", "note": "It was also given starting structures that our other runs suggested, which other members may have lacked.", "r²SCAN": 0.0, "HSE06": 0.0, "DD-RSH-CAM": 0.0}, {"member": "Pt", "note": "It was also given starting structures that our other runs suggested, which other members may have lacked. At a charge of −2 and −3 it has taken one B's site in r²SCAN, so the atom without a site is the host's.", "r²SCAN": 0.0, "HSE06": 0.0, "DD-RSH-CAM": 0.0}, {"member": "Au", "note": "At a charge of −2 and −3 it has taken one B's site in r²SCAN, so the atom without a site is the host's.", "r²SCAN": 1.0}], "agreement": {"all methods": {"on_each_member's_sign": {"agree": 13, "disagree": 0, "too_close_to_tell": 13}, "on_each_pair's_order": {"agree": 151, "disagree": 0, "too_close_to_tell": 174}}, "HSE06 against r²SCAN": {"on_each_member's_sign": {"agree": 13, "disagree": 0, "too_close_to_tell": 13}, "on_each_pair's_order": {"agree": 171, "disagree": 0, "too_close_to_tell": 154}, "mean_difference": 0.115, "mean_absolute_difference_as_percent_of_the_mean_size": 21.4, "mean_absolute_difference_in_changes_between_members_as_percent_of_their_mean_size": 29.0}, "DD-RSH-CAM against r²SCAN": {"on_each_member's_sign": {"agree": 13, "disagree": 0, "too_close_to_tell": 13}, "on_each_pair's_order": {"agree": 151, "disagree": 0, "too_close_to_tell": 174}, "mean_difference": 0.192, "mean_absolute_difference_as_percent_of_the_mean_size": 35.7, "mean_absolute_difference_in_changes_between_members_as_percent_of_their_mean_size": 44.1}}}, {"quantity": "the distance from the guest to its nearest atom at that charge, in Å", "methods_and_checks": ["It is VASP's, in the first supercell, after a search in PBEsol, and wasn't checked against measurement. Each functional relaxes from the last one's structure, and stops once it's predicted to gain under 8 meV more (16 in r²SCAN, after its first step), so distances may be a few hundredths of an Å off its own minimum, or still the last one's."], "members": [{"member": "H", "r²SCAN": 1.25}, {"member": "Li", "r²SCAN": 1.97}, {"member": "N", "r²SCAN": 1.38}, {"member": "O", "r²SCAN": 1.38}, {"member": "F", "r²SCAN": 1.37}, {"member": "Na", "r²SCAN": 1.91}, {"member": "Al", "note": "It was also given starting structures that our other runs suggested, which other members may have lacked."}, {"member": "Si", "note": "It was also given starting structures that our other runs suggested, which other members may have lacked. At a charge of −1 and −2 it has taken one C's site in r²SCAN, so the atom without a site is the host's.", "r²SCAN": 1.75}, {"member": "P", "note": "It was also given starting structures that our other runs suggested, which other members may have lacked. At a charge of +2, +1, 0 and −1 it has taken one C's site in r²SCAN, so the atom without a site is the host's.", "r²SCAN": 1.82}, {"member": "Cl", "r²SCAN": 1.62}, {"member": "Ar", "note": "At a charge of +2, 0 and −2 it has taken one B's site in r²SCAN, so the atom without a site is the host's. Its charges are probably the host's.", "r²SCAN": 1.73}, {"member": "K", "r²SCAN": 2.22}, {"member": "Ti", "r²SCAN": 1.99}, {"member": "Cr", "r²SCAN": 1.86}, {"member": "Mn", "r²SCAN": 1.97}, {"member": "Fe", "r²SCAN": 1.94}, {"member": "Co", "r²SCAN": 1.95}, {"member": "Ni", "r²SCAN": 2.0}, {"member": "Cu", "r²SCAN": 1.98}, {"member": "Zn", "note": "It was also given starting structures that our other runs suggested, which other members may have lacked. At a charge of −2 it has taken one B's site in r²SCAN, so the atom without a site is the host's.", "r²SCAN": 2.0}, {"member": "As", "note": "It was also given starting structures that our other runs suggested, which other members may have lacked. At a charge of +2 and +1 it has taken one C's site in r²SCAN, so the atom without a site is the host's. At a charge of −1 and −3 it has taken one B's site in r²SCAN, so the atom without a site is the host's.", "r²SCAN": 1.89}, {"member": "Mo", "note": "It was also given starting structures that our other runs suggested, which other members may have lacked.", "r²SCAN": 1.95}, {"member": "Pd", "note": "It was also given starting structures that our other runs suggested, which other members may have lacked. At a charge of −4 it has taken one B's site in r²SCAN, so the atom without a site is the host's.", "r²SCAN": 2.0}, {"member": "Ag", "note": "At a charge of −2 and −3 it has taken one B's site in r²SCAN, so the atom without a site is the host's.", "r²SCAN": 2.0}, {"member": "Ta", "note": "It was also given starting structures that our other runs suggested, which other members may have lacked.", "r²SCAN": 2.0}, {"member": "W", "note": "It was also given starting structures that our other runs suggested, which other members may have lacked.", "r²SCAN": 1.95}, {"member": "Pt", "note": "It was also given starting structures that our other runs suggested, which other members may have lacked. At a charge of −2 and −3 it has taken one B's site in r²SCAN, so the atom without a site is the host's.", "r²SCAN": 2.02}, {"member": "Au", "note": "At a charge of −2 and −3 it has taken one B's site in r²SCAN, so the atom without a site is the host's.", "r²SCAN": 2.0}]}]}